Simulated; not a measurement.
{"formula": "Ti3Ni7", "space_group": "P-1", "property": "Bader charges", "method": {"name": "r²SCAN, with Bader's analysis of the density", "program": "our DFT code", "known_error": "In our tests on over 100 crystals, our DFT code's and VASP's mean charges of an element differed by 0.01 e in the median, and by about 0.3 e at most, in perchlorates, where our DFT code's match a calculation with all the electrons."}, "notes": ["Sites are numbered by element in the order of the structure's list, and are given only where an element's atoms differ by 0.05 e or more.", "A Bader charge is not an oxidation state: in a salt it's usually smaller, and in an alloy it also counts how the atoms share the space.", "Our own script averages the atoms' charges, and gives any maximum of the density on a bond between two like atoms of a non-metal or metalloid to those atoms.", "Electrons between the atoms, as in an electride, count as an atom's unless the density has a maximum there."], "values": {"mean_charges_e": {"Ti": 1.44, "Ni": -0.62}, "charges_of_unlike_sites_e": {"Ni1": -0.64, "Ni2": -0.71, "Ni3": -0.51, "Ni4": -0.53, "Ni5": -0.63, "Ni6": -0.62, "Ni7": -0.7, "Ni8": -0.66}, "mean_basin_volumes_Å3": {"Ti": 9.4, "Ni": 13.0}}, "structure": {"cell": {"a": 6.218, "b": 6.313, "c": 7.374, "alpha": 103.89, "beta": 104.61, "gamma": 113.17}, "sites": [["Ti", "2i", 0.0024, 0.2276, 0.3621], ["Ti", "2i", 0.3508, 0.4776, 0.1284], ["Ti", "2i", 0.3984, 0.0464, 0.2772], ["Ni", "1a", 0, 0, 0], ["Ni", "1h", 0.5, 0.5, 0.5], ["Ni", "2i", 0.0599, 0.203, 0.77], ["Ni", "2i", 0.1179, 0.6743, 0.9617], ["Ni", "2i", 0.2248, 0.6756, 0.3919], ["Ni", "2i", 0.2663, 0.5666, 0.7069], ["Ni", "2i", 0.3112, 0.128, 0.5859], ["Ni", "2i", 0.3942, 0.113, 0.9397]], "relaxed_in": "r²SCAN", "starting_structure": "a guess, made by putting other elements into another crystal's structure, and relaxing or resizing it with learned potentials"}, "ground_state": {"method": "r²SCAN", "program": "our DFT code", "energy_above_hull_meV_per_atom": 42, "magnetic_order": "none"}, "run_times": {"this_property": ["Our DFT code, r²SCAN single point with Bader charges (20 atoms, 384 k-points): 50 s on 16 vCPUs (AMD EPYC)."]}}